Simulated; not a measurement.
{"material": "Fm-3m HfO₂(110) on R3m BaTiO₃(11-20)", "family": "junctions of semiconductors and insulators", "design": {"substrate": "BaTiO3 R3m", "film": "HfO2 Fm-3m", "fit": 1}, "method": "One abrupt interface between two stoichiometric slabs in vacuum, at 0 K, with the film strained to the substrate. Indices are on the axes of each space group's standard setting. Each crystal was relaxed beforehand in r²SCAN+rVV10 in VASP. The learned potential PET-MAD ranked its faces and endings, and with D3 chose the arrangement, and but for magnetic metals and some other magnets set the film's thinning and inner displacements and each slab's far face, which DFT holds as they are. r²SCAN+rVV10 in our DFT code (PAW, 480 eV, dipole correction) relaxed up to 6 Å on each side of the interface, and the same atoms of each slab alone, for up to three pairs of endings. The values are those of the pair with the highest work of separation less the cost of its two cuts, which is the potential's less what the bare slabs gain in DFT. Band edges are those of the unstrained bulk crystals in HSE06, plus any spin–orbit shift from r²SCAN in VASP, lined up by the atoms' potentials in each slab's middle, and followed to the interface along any field there.", "check_against_measurements": {"summary": "The valence offsets were compared with published measurements on 103 pairs, whatever face was measured, and the conduction offsets on 40, many of them derived from measured gaps. They were 0.91 and 0.93 eV off (root mean square). Half of the valence offsets were within 0.38 eV, but 19 missed by over 1 eV, and the worst by 3.9 eV. Sorted afterwards, those with a face that is said to be made neutral by a partly filled plane, or with a warning of a field, did no better than predicting no change, and those with a gap of over 6 eV were about 1.2 eV off. The work and the dipole are unchecked. About a fifth of the library was added after this comparison: most of its magnets, ordered alloys and semimetals, every crystal of over 24 atoms, and those with Pr, Nd or a noble gas.", "properties": {"valence offset": {"bar": "missed, with a mean error in a change of 0.92 eV, against a bar of 0.35 and 1.76 for predicting no change", "least_change_taken_as_resolved": "0.95 eV"}, "conduction offset": {"bar": "missed, with a mean error in a change of 0.70 eV, against a bar of 0.35 and 1.42 for predicting no change", "least_change_taken_as_resolved": "0.95 eV"}}}, "known_limit": "Our DFT code often warns that a k-mesh, which is shifted off Γ, lacks the crystal's symmetry. For 107 bulk crystals with that warning, the HSE06 gaps were within 0.1 eV of VASP's. Its effect on the slabs is untested.", "warnings": ["Nothing tests how far the two crystals would react in time, or whether this interface could be grown. Other faces, endings or oxygen contents can give very different values."], "caution": "Some of these results are doubtful; see the notes after them.", "substrate": {"formula": "BaTiO3", "space_group": "R3m", "lattice_lengths_A": [5.654, 5.654, 6.944], "face": "(11-20)", "cells_in_the_ending": 1, "outer_planes_before_relaxing": "O, BaTiO at 1.4 Å, O₂ at 2.8 Å (the cut goes through a plane of O₂, and leaves it partly filled, with O)", "on_the_relaxed_bare_face": "each element's outermost atom lies at a depth of 0.0 Å for O, 1.0 Å for Ba and 1.2 Å for Ti", "hse06_gap_eV": 3.67, "r2scan_rvv10_gap_without_spin_orbit_coupling_eV": 2.6, "spin_orbit_coupling_included": true, "bare_ionisation_energy_eV": 7.01, "bare_electron_affinity_eV": 3.35}, "film": {"formula": "HfO2", "space_group": "Fm-3m", "lattice_lengths_A": [5.038, 5.038, 5.038], "face": "(110)", "cells_in_the_ending": 1, "outer_planes_before_relaxing": "HfO₂, HfO₂ at 1.8 Å", "on_the_relaxed_bare_face": "each element's outermost atom lies at a depth of 0.0 Å for O and 0.8 Å for Hf", "note": "The lattice lengths are the unstrained crystal's, and the bare levels the strained film's.", "hse06_gap_eV": 5.43, "r2scan_rvv10_gap_without_spin_orbit_coupling_eV": 4.29, "spin_orbit_coupling_included": true, "bare_ionisation_energy_eV": 7.35, "bare_electron_affinity_eV": 1.92}, "fit": "4 cells of HfO₂(110) on 3 of BaTiO₃(11-20), with [1-10] along [0001], in 68.0 Å² and 237 atoms; the film is strained by −2.5% and −2.8% in the plane and +2.5% along its normal", "values": {"valence_offset_eV": 0.12, "conduction_offset_eV": 1.88, "work_of_separation_J_per_m2": 1.88, "shortest_distance_across_A": 1.88, "interface_dipole_eV": 0.46, "alignment": "between types I and II, as the two valence edges are nearly level"}, "standard_errors": {}, "definitions": {"valence_offset_eV": "The film's valence edge less the substrate's.", "conduction_offset_eV": "The film's conduction edge less the substrate's.", "work_of_separation_J_per_m2": "The energy to part the interface into two relaxed slabs, with the film still strained.", "shortest_distance_across_A": "The shortest distance between an atom of the substrate and one of the film.", "interface_dipole_eV": "How far joining raises the film's levels against the substrate's, from where a common vacuum level puts them."}, "search": ["the learned potential PET-MAD, with D3's dispersion, relaxed 32 placings, and has a work of separation of 1.94 J/m² for this one", "BaTiO₃ ends, before relaxing and in one cell of its face, in O, BaTiO at 1.4 Å, O₂ at 2.8 Å (the cut goes through a plane of O₂, and leaves it partly filled, with O)", "HfO₂ ends, before relaxing and in one cell of its face, in HfO₂, HfO₂ at 1.8 Å"], "other_endings": [], "bonding": "shortest distance across 1.88 Å (O–Ti, the film's atom first); contacts within 1.17 times their covalent radii and 0.7 Å of both atoms' shortest: O–Ti 1.5 per nm² at 1.88 Å, Hf–O 4.4 per nm² at 2.03–2.11 Å, O–Ba 4.4 per nm² at 2.69–3.19 Å", "structure": {"cell_A": [[4.017, 5.664, 0.0], [-7.988, 5.664, 0.0], [0.0, 0.0, 53.76]], "symbols": "O Ba Ti O O O Ba Ti O O O Ba Ti O O O Ba Ti O O O Ba Ti O O O Ba Ti O O O Ba Ti O O O Ba Ti O O O Ba Ti O O O Ba Ti O O O Ba Ti O O O Ba Ti O O O Ba Ti O O O Ba Ti O O O Ba Ti O O O Ba Ti O O O Ba Ti O O O Ba Ti O O O Ba Ti O O O Ba Ti O O O Ba Ti O O Hf O O Hf O O Hf O O Hf O O Hf O O Hf O O Hf O O Hf O O Hf O O Hf O O Hf O O Hf O O Hf O O Hf O O Hf O O Hf O O Hf O O Hf O O Hf O O Hf O O Hf O O Hf O O Hf O O Hf O O Hf O O Hf O O Hf O O Hf O O Hf O O Hf O O Hf O O Hf O O Hf O O Hf O O Hf O O Hf O O Hf O O Hf O O Hf O O Hf O O Hf O O Hf O O Hf O O Hf O O", "substrate_atoms": 105, "positions_from_the_learned_potential_A": [[-2.01, 9.9, 7.02], [-4.01, 5.64, 8.05], [-1.98, 8.7, 8.28], [-0.03, 8.33, 8.2], [-2.02, 9.82, 9.69], [-2.03, 6.91, 9.54], [0.02, 8.49, 11.05], [-1.93, 5.74, 10.99], [-4.06, 5.61, 11.0], [-2.02, 7.0, 12.42], [-2.02, 9.83, 12.45], [-3.99, 5.66, 13.85], [-1.94, 8.55, 13.85], [-0.05, 8.44, 13.85], [-2.02, 9.83, 15.24], [-2.02, 7.0, 15.28], [0.02, 8.49, 16.67], [-1.95, 5.72, 16.67], [-4.05, 5.6, 16.67], [-2.02, 7.0, 18.07], [-2.02, 9.83, 18.1], [-3.99, 5.66, 19.5], [-1.94, 8.55, 19.5], [-0.05, 8.44, 19.5], [-2.03, 9.83, 20.87], [-2.02, 6.99, 20.92], [-4.01, 2.86, 22.3], [-1.9, 5.74, 22.38], [-4.08, 5.62, 22.34], [-2.0, 7.05, 23.67], [-2.06, 9.87, 23.69], [-3.98, 5.7, 25.16], [-1.84, 8.53, 25.21], [0.01, 8.44, 25.08], [-5.83, 4.27, 26.4], [1.98, 4.23, 7.02], [4.0, 5.64, 8.05], [2.0, 3.03, 8.28], [-4.03, 8.33, 8.2], [1.97, 4.16, 9.69], [-6.03, 6.91, 9.54], [-3.98, 8.49, 11.05], [-5.93, 5.74, 10.99], [3.94, 5.61, 11.0], [-6.03, 7.0, 12.42], [1.97, 4.17, 12.45], [-3.97, 11.33, 13.85], [-5.94, 8.55, 13.85], [-4.05, 8.44, 13.85], [1.97, 4.17, 15.24], [-6.03, 7.0, 15.28], [-3.98, 8.49, 16.67], [-5.95, 5.72, 16.67], [3.95, 5.6, 16.67], [-6.03, 7.0, 18.07], [1.97, 4.17, 18.1], [-3.97, 11.33, 19.5], [-5.94, 8.55, 19.5], [-4.05, 8.44, 19.5], [1.97, 4.21, 20.9], [-6.04, 7.05, 20.95], [-3.95, 8.48, 22.33], [-5.95, 5.68, 22.42], [3.92, 5.64, 22.31], [-6.05, 6.97, 23.84], [1.96, 4.26, 23.72], [-3.98, 11.16, 25.53], [1.96, 2.99, 24.99], [-4.19, 8.49, 25.16], [1.59, 4.01, 26.5], [-2.03, 4.23, 7.02], [-0.0, 5.64, 8.05], [-2.0, 3.03, 8.28], [-0.04, 2.67, 8.2], [-2.03, 4.16, 9.69], [1.97, 6.91, 9.54], [0.0, 2.82, 11.05], [2.07, 5.74, 10.99], [-0.06, 5.61, 11.0], [1.98, 7.0, 12.42], [-2.03, 4.17, 12.45], [0.01, 5.66, 13.85], [-1.95, 2.89, 13.85], [-0.06, 2.77, 13.85], [-2.03, 4.17, 15.24], [1.98, 7.0, 15.28], [0.0, 2.83, 16.67], [2.05, 5.72, 16.67], [-0.05, 5.6, 16.67], [1.98, 7.0, 18.07], [-2.03, 4.17, 18.1], [0.01, 5.66, 19.5], [-1.95, 2.89, 19.5], [-0.06, 2.77, 19.5], [-2.03, 4.14, 20.9], [1.97, 7.0, 20.92], [0.02, 2.82, 22.25], [2.09, 5.68, 22.25], [-0.05, 5.61, 22.33], [1.94, 7.0, 23.71], [-2.01, 4.28, 23.89], [-0.02, 5.78, 25.41], [-1.87, 2.65, 24.94], [-0.04, 2.73, 24.9], [-1.75, 1.7, 26.52], [-5.08, 4.33, 46.48], [-1.08, 7.87, 46.73], [0.95, 6.44, 46.74], [-0.07, 7.16, 45.02], [-2.08, 2.2, 44.86], [-2.09, 6.46, 44.86], [-3.07, 7.15, 42.97], [-1.04, 7.84, 43.04], [0.93, 6.45, 43.04], [-0.07, 7.15, 41.21], [-0.06, 5.02, 41.21], [-4.09, 3.63, 41.21], [-3.07, 7.15, 39.38], [-1.05, 7.85, 39.38], [0.92, 6.46, 39.38], [-0.07, 7.15, 37.56], [-0.06, 5.02, 37.56], [-2.08, 6.46, 37.56], [-3.07, 7.15, 35.73], [-1.05, 7.85, 35.73], [0.92, 6.46, 35.73], [-0.07, 7.15, 33.9], [-0.06, 5.02, 33.9], [-2.08, 6.46, 33.9], [-3.11, 7.18, 32.03], [-1.09, 7.82, 31.93], [0.94, 6.51, 32.13], [-0.06, 7.09, 30.11], [-0.03, 5.04, 30.43], [-2.11, 6.3, 29.98], [-2.87, 7.25, 28.36], [-0.93, 7.97, 28.48], [0.8, 6.24, 28.4], [-1.09, 1.49, 46.48], [2.92, 5.04, 46.73], [-3.04, 9.27, 46.74], [-4.06, 9.99, 45.02], [-6.08, 5.03, 44.86], [1.91, 3.63, 44.86], [0.93, 4.32, 42.97], [2.96, 5.01, 43.04], [-3.07, 9.28, 43.04], [-4.06, 9.99, 41.21], [-4.05, 7.85, 41.21], [-0.1, 0.79, 41.21], [0.93, 4.32, 39.38], [2.95, 5.02, 39.38], [-3.08, 9.29, 39.38], [-4.06, 9.99, 37.56], [-4.05, 7.85, 37.56], [1.91, 3.63, 37.56], [0.93, 4.32, 35.73], [2.95, 5.02, 35.73], [-3.08, 9.29, 35.73], [-4.06, 9.99, 33.9], [-4.05, 7.85, 33.9], [1.91, 3.63, 33.9], [0.94, 4.37, 32.14], [2.92, 4.96, 32.12], [-3.04, 9.33, 31.97], [-4.09, 10.02, 30.11], [-4.13, 7.72, 30.18], [1.93, 3.65, 30.19], [1.0, 4.24, 28.45], [3.04, 5.19, 28.41], [-3.16, 9.21, 28.45], [-3.07, 7.16, 46.48], [-3.09, 5.04, 46.73], [-1.06, 3.6, 46.74], [-2.08, 4.33, 45.02], [-0.07, 5.03, 44.86], [-4.1, 3.63, 44.86], [-5.07, 4.32, 42.97], [-3.04, 5.01, 43.04], [-1.08, 3.62, 43.04], [-2.07, 4.32, 41.21], [-2.06, 2.19, 41.21], [-2.08, 6.46, 41.21], [-5.08, 4.32, 39.38], [-3.06, 5.02, 39.38], [-1.09, 3.63, 39.38], [-2.07, 4.32, 37.56], [-2.06, 2.19, 37.56], [-4.09, 3.63, 37.56], [-5.08, 4.32, 35.73], [-3.06, 5.02, 35.73], [-1.09, 3.63, 35.73], [-2.07, 4.32, 33.9], [-2.06, 2.19, 33.9], [-4.09, 3.63, 33.9], [-5.04, 4.31, 32.03], [-3.0, 5.07, 32.09], [-1.12, 3.55, 32.09], [-1.96, 4.25, 30.33], [-2.13, 2.15, 30.19], [-4.0, 3.84, 30.17], [-5.24, 4.27, 28.43], [-2.17, 7.11, 26.39], [-1.07, 3.78, 28.44], [0.92, 4.33, 46.48], [0.91, 2.21, 46.73], [-5.05, 6.44, 46.74], [-6.07, 7.16, 45.02], [-4.07, 7.86, 44.86], [-0.1, 0.8, 44.86], [-1.08, 1.49, 42.97], [0.95, 2.18, 43.04], [-5.07, 6.45, 43.04], [-6.07, 7.15, 41.21], [-6.06, 5.02, 41.21], [1.91, 3.63, 41.21], [-1.08, 1.49, 39.38], [0.94, 2.19, 39.38], [-5.09, 6.46, 39.38], [-6.07, 7.15, 37.56], [-6.06, 5.02, 37.56], [-0.1, 0.79, 37.56], [-1.08, 1.49, 35.73], [0.94, 2.19, 35.73], [-5.09, 6.46, 35.73], [-6.07, 7.15, 33.9], [-6.06, 5.02, 33.9], [-0.1, 0.79, 33.9], [-1.1, 1.43, 32.14], [0.97, 2.25, 32.09], [-5.12, 6.41, 32.09], [-6.19, 7.22, 30.33], [-6.07, 5.17, 30.05], [-0.15, 0.78, 30.41], [-1.16, 1.54, 28.47], [0.92, 1.98, 28.44], [-4.13, 5.81, 27.83]], "relaxed_positions_A": [[-2.01, 9.9, 7.02], [-4.01, 5.64, 8.05], [-1.98, 8.7, 8.28], [-0.03, 8.33, 8.2], [-2.02, 9.82, 9.69], [-2.03, 6.91, 9.54], [0.02, 8.49, 11.05], [-1.93, 5.74, 10.99], [-4.06, 5.61, 11.0], [-2.02, 7.0, 12.42], [-2.02, 9.83, 12.45], [-3.99, 5.66, 13.85], [-1.94, 8.55, 13.85], [-0.05, 8.44, 13.85], [-2.02, 9.83, 15.24], [-2.02, 7.0, 15.28], [0.02, 8.49, 16.67], [-1.95, 5.72, 16.67], [-4.05, 5.6, 16.67], [-2.02, 7.0, 18.07], [-2.02, 9.83, 18.1], [-3.99, 5.66, 19.5], [-1.94, 8.55, 19.5], [-0.05, 8.44, 19.5], [-2.03, 9.84, 20.88], [-2.02, 7.0, 20.92], [-4.01, 2.86, 22.3], [-1.9, 5.74, 22.37], [-4.08, 5.62, 22.34], [-2.0, 7.06, 23.67], [-2.06, 9.88, 23.69], [-3.98, 5.7, 25.15], [-1.84, 8.54, 25.21], [0.01, 8.45, 25.09], [-5.85, 4.28, 26.4], [1.98, 4.23, 7.02], [4.0, 5.64, 8.05], [2.0, 3.03, 8.28], [-4.03, 8.33, 8.2], [1.97, 4.16, 9.69], [-6.03, 6.91, 9.54], [-3.98, 8.49, 11.05], [-5.93, 5.74, 10.99], [3.94, 5.61, 11.0], [-6.03, 7.0, 12.42], [1.97, 4.17, 12.45], [-3.97, 11.33, 13.85], [-5.94, 8.55, 13.85], [-4.05, 8.44, 13.85], [1.97, 4.17, 15.24], [-6.03, 7.0, 15.28], [-3.98, 8.49, 16.67], [-5.95, 5.72, 16.67], [3.95, 5.6, 16.67], [-6.03, 7.0, 18.07], [1.97, 4.17, 18.1], [-3.97, 11.33, 19.5], [-5.94, 8.55, 19.5], [-4.05, 8.44, 19.5], [1.97, 4.21, 20.9], [-6.04, 7.04, 20.96], [-3.95, 8.48, 22.33], [-5.95, 5.68, 22.41], [3.91, 5.63, 22.32], [-6.06, 6.97, 23.84], [1.96, 4.26, 23.72], [-3.99, 11.17, 25.49], [1.96, 2.98, 24.99], [-4.2, 8.49, 25.16], [1.59, 4.02, 26.5], [-2.03, 4.23, 7.02], [-0.0, 5.64, 8.05], [-2.0, 3.03, 8.28], [-0.04, 2.67, 8.2], [-2.03, 4.16, 9.69], [1.97, 6.91, 9.54], [0.0, 2.82, 11.05], [2.07, 5.74, 10.99], [-0.06, 5.61, 11.0], [1.98, 7.0, 12.42], [-2.03, 4.17, 12.45], [0.01, 5.66, 13.85], [-1.95, 2.89, 13.85], [-0.06, 2.77, 13.85], [-2.03, 4.17, 15.24], [1.98, 7.0, 15.28], [0.0, 2.83, 16.67], [2.05, 5.72, 16.67], [-0.05, 5.6, 16.67], [1.98, 7.0, 18.07], [-2.03, 4.17, 18.1], [0.01, 5.66, 19.5], [-1.95, 2.89, 19.5], [-0.06, 2.77, 19.5], [-2.03, 4.14, 20.91], [1.97, 7.01, 20.93], [0.01, 2.82, 22.25], [2.08, 5.67, 22.24], [-0.05, 5.61, 22.33], [1.94, 7.0, 23.71], [-2.01, 4.28, 23.89], [-0.03, 5.77, 25.38], [-1.88, 2.66, 24.94], [-0.04, 2.73, 24.91], [-1.76, 1.7, 26.52], [-5.07, 4.32, 46.49], [-1.07, 7.86, 46.75], [0.95, 6.43, 46.75], [-0.07, 7.15, 45.04], [-2.08, 2.19, 44.87], [-2.08, 6.45, 44.87], [-3.06, 7.14, 42.98], [-1.03, 7.84, 43.05], [0.93, 6.44, 43.05], [-0.06, 7.15, 41.22], [-0.05, 5.01, 41.22], [-4.09, 3.62, 41.22], [-3.06, 7.15, 39.4], [-1.04, 7.84, 39.4], [0.92, 6.45, 39.4], [-0.06, 7.15, 37.57], [-0.05, 5.01, 37.57], [-2.08, 6.45, 37.57], [-3.06, 7.15, 35.74], [-1.04, 7.84, 35.74], [0.92, 6.45, 35.74], [-0.06, 7.15, 33.92], [-0.05, 5.01, 33.92], [-2.08, 6.45, 33.92], [-3.11, 7.17, 32.03], [-1.08, 7.8, 31.95], [0.95, 6.5, 32.14], [-0.05, 7.08, 30.12], [-0.03, 5.03, 30.45], [-2.1, 6.29, 29.99], [-2.85, 7.23, 28.35], [-0.91, 7.97, 28.48], [0.81, 6.23, 28.42], [-1.08, 1.49, 46.49], [2.92, 5.03, 46.75], [-3.04, 9.26, 46.75], [-4.06, 9.98, 45.04], [-6.07, 5.02, 44.87], [1.91, 3.62, 44.87], [0.93, 4.31, 42.98], [2.96, 5.0, 43.05], [-3.06, 9.27, 43.05], [-4.05, 9.98, 41.22], [-4.04, 7.84, 41.22], [-0.09, 0.79, 41.22], [0.93, 4.31, 39.4], [2.95, 5.01, 39.4], [-3.07, 9.28, 39.4], [-4.05, 9.98, 37.57], [-4.04, 7.84, 37.57], [1.92, 3.62, 37.57], [0.93, 4.31, 35.74], [2.95, 5.01, 35.74], [-3.07, 9.28, 35.74], [-4.05, 9.98, 33.92], [-4.04, 7.84, 33.92], [1.92, 3.62, 33.92], [0.94, 4.37, 32.14], [2.92, 4.95, 32.13], [-3.03, 9.32, 31.98], [-4.08, 10.02, 30.11], [-4.13, 7.7, 30.2], [1.94, 3.65, 30.19], [1.02, 4.23, 28.44], [3.06, 5.18, 28.4], [-3.16, 9.18, 28.46], [-3.07, 7.15, 46.49], [-3.08, 5.03, 46.75], [-1.05, 3.6, 46.75], [-2.07, 4.32, 45.04], [-0.07, 5.02, 44.87], [-4.09, 3.62, 44.87], [-5.07, 4.31, 42.98], [-3.04, 5.0, 43.05], [-1.08, 3.61, 43.05], [-2.07, 4.31, 41.22], [-2.06, 2.18, 41.22], [-2.08, 6.45, 41.22], [-5.07, 4.31, 39.4], [-3.05, 5.01, 39.4], [-1.09, 3.62, 39.4], [-2.07, 4.31, 37.57], [-2.06, 2.18, 37.57], [-4.09, 3.62, 37.57], [-5.07, 4.31, 35.74], [-3.05, 5.01, 35.74], [-1.09, 3.62, 35.74], [-2.07, 4.31, 33.92], [-2.06, 2.18, 33.92], [-4.09, 3.62, 33.92], [-5.03, 4.3, 32.03], [-2.99, 5.06, 32.11], [-1.12, 3.54, 32.1], [-1.95, 4.24, 30.33], [-2.12, 2.15, 30.19], [-4.0, 3.82, 30.19], [-5.24, 4.26, 28.42], [-2.16, 7.11, 26.39], [-1.07, 3.78, 28.45], [0.93, 4.32, 46.49], [0.91, 2.2, 46.75], [-5.05, 6.43, 46.75], [-6.07, 7.15, 45.04], [-4.06, 7.86, 44.87], [-0.1, 0.79, 44.87], [-1.07, 1.48, 42.98], [0.95, 2.17, 43.05], [-5.07, 6.44, 43.05], [-6.06, 7.15, 41.22], [-6.05, 5.01, 41.22], [1.92, 3.62, 41.22], [-1.08, 1.48, 39.4], [0.94, 2.18, 39.4], [-5.08, 6.45, 39.4], [-6.06, 7.15, 37.57], [-6.05, 5.01, 37.57], [-0.09, 0.79, 37.57], [-1.08, 1.48, 35.74], [0.94, 2.18, 35.74], [-5.08, 6.45, 35.74], [-6.06, 7.15, 33.92], [-6.05, 5.01, 33.92], [-0.09, 0.79, 33.92], [-1.09, 1.42, 32.14], [0.98, 2.24, 32.1], [-5.12, 6.4, 32.1], [-6.18, 7.22, 30.33], [-6.05, 5.16, 30.05], [-0.14, 0.77, 30.43], [-1.17, 1.54, 28.46], [0.93, 1.98, 28.44], [-4.1, 5.78, 27.84]], "largest_force_eV_per_A": 0.057}, "notes_on_the_results": {"warnings": ["BaTiO₃'s bare levels, and so the dipole, are those of its partly filled plane, and may be far from a real surface's. So may the line-up, where the crystals hardly bond.", "In the slab of HfO₂, the elements' potentials have shifted from the bulk's by amounts that differ by 0.31 eV, and their mean places its edges.", "The joined cell has rearranged, moving an atom of O in BaTiO₃ by 2.5 Å and an atom of O in HfO₂ by 3.1 Å, and another search could end elsewhere.", "The crystals have begun to react or mix, and the values include that. These atoms have lost at least half of their shortest bonds to their own crystal, and are bonded to the other: 1 O of HfO₂ (from Hf to Ti)."]}, "run_times": ["structure search with the learned potential PET-MAD and D3 (237 atoms): 1,071 s on 16 vCPUs (AMD EPYC).", "r²SCAN+rVV10 potentials and edges of a bulk crystal in our DFT code, 2 runs (3 to 5 atoms): 7 to 8 s each on 16 vCPUs (Intel Xeon).", "HSE06 band edges of a bulk crystal in our DFT code, 2 runs (3 to 5 atoms): 6 to 8 s each on 16 vCPUs (AMD EPYC, Intel Xeon).", "r²SCAN+rVV10 relaxation of a slab in our DFT code, 3 runs (105 to 237 atoms): 63 to 686 s each on 16 vCPUs (AMD EPYC).", "r²SCAN+rVV10 single point of a slab in our DFT code, 3 runs (105 to 237 atoms): 84 to 473 s each on 16 vCPUs (AMD EPYC, Intel Xeon)."]}